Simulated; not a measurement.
{"formula": "AgSbO(SeO3)2", "space_group": "Cmcm", "property": "effective masses", "method": {"name": "r²SCAN+rVV10 without spin–orbit coupling or phonons, as the bare bands' conductivity masses, averaged over each edge's carriers at 300 K", "program": "The DFT code and BoltzTraP2 26.3.1", "known_error": "We have no test on bands as narrow as its holes', whose masses depend strongly on the functional, and whose real carriers often hop as small polarons, while in our tests the electrons' masses of 12 semiconductors were 8% off HSE06's."}, "notes": ["The layers lie in the bc plane.", "A carrier's mass is the harmonic mean over directions.", "The distance to the next band is the least at one k-point, among the states within 0.1 eV of the edge.", "A density-of-states mass gives the effective density of states at 300 K, and can lie under the conductivity mass where a band isn't parabolic.", "Spin–orbit coupling on its heavy atoms can change the masses markedly.", "Coordinates of k are in the reciprocal axes of the conventional cell.", "The remaining notes are on the crystal's structure and ground state.", "r²SCAN+rVV10 puts Cu's and Ag's filled d levels too high, so such a compound's gap is typically 0.8 to 1.5 eV too narrow, and can close."], "structure": {"cell": {"a": 10.713, "b": 7.802, "c": 7.149}, "sites": [["Ag", "4a", 0, 0, 0], ["Sb", "4b", 0, 0.5, 0], ["Se", "8g", 0.2122, 0.2418, 0.25], ["O", "4c", 0, 0.5945, 0.25], ["O", "8g", 0.1516, 0.046, 0.25], ["O", "16h", 0.1305, 0.3252, 0.056]], "relaxed_in": "r²SCAN+rVV10", "starting_structure": "a guess, made by putting other elements into another crystal's structure, and relaxing or resizing it with learned potentials"}, "values": {"electron_mass_mₑ": 1.4, "electron_masses_by_direction_mₑ": {"along c": 0.82, "along a": 1.5, "along b": 4.0}, "electron_mass_within_layers_mₑ": 1.4, "electron_density_of_states_mass_mₑ": 2.0, "effective_density_of_conduction_states_at_300_K_per_cm3": 7.3e+19, "conduction_bottom_at": "zone-boundary point k = (1, 0, 0)", "distance_to_the_next_conduction_band_eV": 0.0, "hole_mass_mₑ": 4.9, "hole_masses_by_direction_mₑ": {"along a": 4.0, "along b": 5.1, "along c": 5.9}, "hole_mass_within_layers_mₑ": 5.5, "hole_density_of_states_mass_mₑ": 4.0, "effective_density_of_valence_states_at_300_K_per_cm3": 2e+20, "valence_top_at": "zone-boundary point k = (1, 0, 0)", "distance_to_the_next_valence_band_eV": 0.02}, "ground_state": {"method": "r²SCAN+rVV10", "program": "dft", "energy_above_hull_meV_per_atom": 0, "magnetic_order": "none"}, "run_times": {"this_property": ["r²SCAN+rVV10 single point with band energies, 6 runs (22 atoms, 36 k-points): from 9 s (bands at 42 k-points) to 28 s (bands at 320 k-points) on 16 vCPUs (AMD EPYC), summing to 2.1 min.", "BoltzTraP2, band interpolation and Boltzmann transport (22 atoms, 4 bands, 746 irreducible k-points): 17 s on 4 vCPUs (Intel Xeon).", "Together these used 35 vCPU-minutes."]}}